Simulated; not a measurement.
{"material": "P2₁/c PrCuS₂(001) on P-3m1 SrZn₂As₂(0001)", "family": "junctions of semiconductors and insulators", "design": {"substrate": "SrZn2As2", "film": "PrCuS2", "fit": 1}, "method": "One abrupt interface between two stoichiometric slabs in vacuum, at 0 K, with the film strained to the substrate. Indices are on the axes of each space group's standard setting. Each crystal was relaxed beforehand in r²SCAN+rVV10 in VASP. The learned potential PET-MAD ranked its faces and endings, and with D3 chose the arrangement, and but for magnetic metals and some other magnets set the film's thinning and inner displacements and each slab's far face, which DFT holds as they are. r²SCAN+rVV10 in our DFT code (PAW, 480 eV, dipole correction) relaxed up to 6 Å on each side of the interface, and the same atoms of each slab alone, for up to three pairs of endings. The values are those of the pair with the highest work of separation less the cost of its two cuts, which is the potential's less what the bare slabs gain in DFT. Band edges are those of the unstrained bulk crystals in HSE06, plus any spin–orbit shift from r²SCAN in VASP, lined up by the atoms' potentials in each slab's middle, and followed to the interface along any field there.", "check_against_measurements": {"summary": "The valence offsets were compared with published measurements on 103 pairs, whatever face was measured, and the conduction offsets on 40, many of them derived from measured gaps. They were 0.91 and 0.93 eV off (root mean square). Half of the valence offsets were within 0.38 eV, but 19 missed by over 1 eV, and the worst by 3.9 eV. Sorted afterwards, those with a face that is said to be made neutral by a partly filled plane, or with a warning of a field, did no better than predicting no change, and those with a gap of over 6 eV were about 1.2 eV off. The work and the dipole are unchecked. About a fifth of the library was added after this comparison: most of its magnets, ordered alloys and semimetals, every crystal of over 24 atoms, and those with Pr, Nd or a noble gas.", "properties": {"valence offset": {"bar": "missed, with a mean error in a change of 0.92 eV, against a bar of 0.35 and 1.76 for predicting no change", "least_change_taken_as_resolved": "0.95 eV"}, "conduction offset": {"bar": "missed, with a mean error in a change of 0.70 eV, against a bar of 0.35 and 1.42 for predicting no change", "least_change_taken_as_resolved": "0.95 eV"}}}, "warnings": ["The 4f electrons of Pr are held in the core, as for a trivalent atom, by pslibrary's PAW files with an added f projector that was set by agreement with VASP.", "In real PrCuS₂, 4f levels can lie inside this gap, which may then be narrower, and neither code has them.", "Nothing tests how far the two crystals would react in time, or whether this interface could be grown. Other faces, endings or oxygen contents can give very different values."], "caution": "Some of these results are doubtful; see the notes after them.", "substrate": {"formula": "SrZn2As2", "space_group": "P-3m1", "lattice_lengths_A": [4.202, 4.202, 7.247], "face": "(0001)", "cells_in_the_ending": 1, "outer_planes_before_relaxing": "Zn, As at 0.7 Å, Sr at 2.7 Å", "on_the_relaxed_bare_face": "each element's outermost atom lies at a depth of 0.0 Å for Zn, 0.3 Å for As and 2.5 Å for Sr", "hse06_gap_eV": 1.09, "r2scan_rvv10_gap_without_spin_orbit_coupling_eV": 0.73, "spin_orbit_coupling_included": true, "bare_ionisation_energy_eV": 4.71, "bare_electron_affinity_eV": 3.62}, "film": {"formula": "PrCuS2", "space_group": "P2_1/c", "lattice_lengths_A": [6.531, 7.22, 6.86], "face": "(001)", "cells_in_the_ending": 1, "outer_planes_before_relaxing": "S, Cu at 0.4 Å, PrS at 1.4 Å, PrS at 2.0 Å (the cut goes through a plane of S₂, and leaves it partly filled, with S)", "on_the_relaxed_bare_face": "each element's outermost atom lies at a depth of 0.0 Å for S, 1.4 Å for Pr and 1.4 Å for Cu", "note": "The lattice lengths are the unstrained crystal's, and the bare levels the strained film's.", "hse06_gap_eV": 2.06, "r2scan_rvv10_gap_without_spin_orbit_coupling_eV": 1.37, "spin_orbit_coupling_included": true, "bare_ionisation_energy_eV": 5.74, "bare_electron_affinity_eV": 3.69}, "fit": "2 cells of PrCuS₂(001) on 6 of SrZn₂As₂(0001), with [010] along [1-100], in 91.8 Å² and 232 atoms; the film is strained by +0.8% and −3.5% in the plane and +1.3% along its normal", "values": {"valence_offset_eV": -0.93, "conduction_offset_eV": 0.04, "work_of_separation_J_per_m2": 0.57, "shortest_distance_across_A": 2.35, "interface_dipole_eV": 0.1, "alignment": "between types I and II, as the two conduction edges are nearly level"}, "standard_errors": {}, "definitions": {"valence_offset_eV": "The film's valence edge less the substrate's.", "conduction_offset_eV": "The film's conduction edge less the substrate's.", "work_of_separation_J_per_m2": "The energy to part the interface into two relaxed slabs, with the film still strained.", "shortest_distance_across_A": "The shortest distance between an atom of the substrate and one of the film.", "interface_dipole_eV": "How far joining raises the film's levels against the substrate's, from where a common vacuum level puts them."}, "search": ["the learned potential PET-MAD, with D3's dispersion, relaxed 32 placings, and has a work of separation of 0.61 J/m² for this one", "SrZn₂As₂ ends, before relaxing and in one cell of its face, in Zn, As at 0.7 Å, Sr at 2.7 Å", "PrCuS₂ ends, before relaxing and in one cell of its face, in S, Cu at 0.4 Å, PrS at 1.4 Å, PrS at 2.0 Å (the cut goes through a plane of S₂, and leaves it partly filled, with S)", "the potential has no spin, and was given La in place of Pr"], "other_endings": [], "bonding": "shortest distance across 2.35 Å (S–Zn, the film's atom first); contacts within 1.17 times their covalent radii and 0.7 Å of both atoms' shortest: S–Zn 2.2 per nm² at 2.35–2.36 Å, Cu–As 1.1 per nm² at 2.38 Å, Cu–Zn 1.1 per nm² at 2.59 Å, Pr–As 1.1 per nm² at 3.42 Å", "structure": {"cell_A": [[0.0, 7.278, 0.0], [-12.607, 0.0, 0.0], [0.0, 0.0, 67.2]], "symbols": "Zn As Sr As Zn Zn As Sr As Zn Zn As Sr As Zn Zn As Sr As Zn Zn As Sr As Zn Zn As Sr As Zn Zn As Sr As Zn Zn As Sr As Zn Zn As Sr As Zn Zn As Sr As Zn Zn As Sr As Zn Zn As Sr As Zn Zn As Sr As Zn Zn As Sr As Zn Zn As Sr As Zn Zn As Sr As Zn Zn As Sr As Zn Zn As Sr As Zn Zn As Sr As Zn Zn As Sr As Zn Zn As Sr As Zn Zn As Sr As Zn Zn As Sr As Zn Zn As Sr As Zn S Cu Pr S S Pr Cu S S Cu Pr S S Pr Cu S S Cu Pr S S Pr Cu S S Cu Pr S S Pr Cu S S Cu Pr S S Pr Cu S S Cu Pr S S Pr Cu S S Cu Pr S S Pr Cu S S Cu Pr S S Pr Cu S S Cu Pr S S Pr Cu S S Cu Pr S S Pr Cu S S Cu Pr S S Pr Cu S S Cu Pr S S Pr Cu S S Cu Pr S S Pr Cu S S Cu Pr S S Pr Cu S", "substrate_atoms": 120, "positions_from_the_learned_potential_A": [[-6.3, 1.21, 7.24], [-8.41, 2.43, 7.59], [-8.4, 0.0, 9.7], [-6.3, 1.21, 11.67], [-8.4, 2.43, 12.39], [-6.3, 1.21, 14.26], [-8.4, 2.43, 14.98], [-8.4, -0.0, 16.94], [-6.3, 1.21, 18.91], [-8.4, 2.43, 19.63], [-6.3, 1.21, 21.5], [-8.4, 2.43, 22.22], [-8.4, -0.0, 24.19], [-6.3, 1.21, 26.16], [-8.4, 2.43, 26.88], [-6.3, 1.21, 28.75], [-8.41, 2.43, 29.44], [-8.42, 7.25, 31.38], [-6.36, 1.28, 33.13], [-8.38, 2.48, 33.85], [-8.41, 4.85, 7.24], [-10.51, 6.06, 7.59], [-10.51, 3.64, 9.7], [-8.4, 4.85, 11.67], [-10.51, 6.07, 12.39], [-8.4, 4.85, 14.26], [-10.51, 6.07, 14.98], [-10.51, 3.64, 16.94], [-8.4, 4.85, 18.91], [-10.51, 6.07, 19.63], [-8.4, 4.85, 21.5], [-10.51, 6.07, 22.22], [-10.51, 3.64, 24.19], [-8.4, 4.85, 26.16], [-10.51, 6.07, 26.88], [-8.4, 4.85, 28.75], [-10.52, 6.07, 29.45], [-10.5, 3.71, 31.43], [-8.39, 4.91, 33.64], [-10.49, 6.17, 34.11], [-2.1, 1.21, 7.24], [-4.21, 2.43, 7.59], [-4.2, 0.0, 9.7], [-2.1, 1.21, 11.67], [-4.2, 2.43, 12.39], [-2.1, 1.21, 14.26], [-4.2, 2.43, 14.98], [-4.2, 7.28, 16.94], [-2.1, 1.21, 18.91], [-4.2, 2.43, 19.63], [-2.1, 1.21, 21.5], [-4.2, 2.43, 22.22], [-4.2, 7.28, 24.19], [-2.1, 1.21, 26.16], [-4.2, 2.43, 26.88], [-2.1, 1.21, 28.75], [-4.2, 2.42, 29.48], [-4.2, 7.23, 31.44], [-2.14, 1.09, 33.72], [-4.3, 2.32, 33.85], [-4.2, 4.85, 7.24], [-6.31, 6.06, 7.59], [-6.3, 3.64, 9.7], [-4.2, 4.85, 11.67], [-6.3, 6.07, 12.39], [-4.2, 4.85, 14.26], [-6.3, 6.07, 14.98], [-6.3, 3.64, 16.94], [-4.2, 4.85, 18.91], [-6.3, 6.07, 19.63], [-4.2, 4.85, 21.5], [-6.3, 6.07, 22.22], [-6.3, 3.64, 24.19], [-4.2, 4.85, 26.16], [-6.3, 6.07, 26.88], [-4.2, 4.85, 28.75], [-6.3, 6.08, 29.44], [-6.33, 3.73, 31.39], [-4.26, 4.73, 33.61], [-6.31, 6.23, 33.98], [-10.51, 1.21, 7.24], [-0.0, 2.43, 7.59], [-12.61, 0.0, 9.7], [-10.51, 1.21, 11.67], [-0.0, 2.43, 12.39], [-10.51, 1.21, 14.26], [-0.0, 2.43, 14.98], [0.0, 0.0, 16.94], [-10.51, 1.21, 18.91], [-0.0, 2.43, 19.63], [-10.51, 1.21, 21.5], [-0.0, 2.43, 22.22], [0.0, 0.0, 24.19], [-10.51, 1.21, 26.16], [-0.0, 2.43, 26.88], [-10.51, 1.21, 28.75], [-0.0, 2.42, 29.49], [-12.6, 7.23, 31.46], [-10.42, 1.26, 33.23], [-12.52, 2.33, 33.85], [-0.0, 4.85, 7.24], [-2.1, 6.06, 7.59], [-2.1, 3.64, 9.7], [-0.0, 4.85, 11.67], [-2.1, 6.07, 12.39], [-0.0, 4.85, 14.26], [-2.1, 6.07, 14.98], [-2.1, 3.64, 16.94], [-0.0, 4.85, 18.91], [-2.1, 6.07, 19.63], [-0.0, 4.85, 21.5], [-2.1, 6.07, 22.22], [-2.1, 3.64, 24.19], [-0.0, 4.85, 26.16], [-2.1, 6.07, 26.88], [-0.0, 4.85, 28.75], [-2.1, 6.05, 29.49], [-2.11, 3.6, 31.46], [-0.02, 4.74, 33.63], [-2.16, 5.88, 34.11], [-0.89, 3.22, 59.96], [-11.88, 3.63, 58.41], [-0.29, 0.88, 58.56], [-3.96, 1.87, 58.27], [-11.27, 5.76, 58.18], [-2.52, 4.29, 57.97], [-3.91, 7.22, 56.77], [-1.69, 6.71, 56.6], [-0.57, 2.76, 56.48], [-10.94, 2.31, 56.07], [-12.38, 5.14, 55.1], [-3.46, 3.93, 54.88], [-4.63, 0.28, 54.55], [-2.03, 1.45, 54.41], [-3.44, 5.9, 53.41], [-1.26, 6.38, 53.01], [-0.1, 3.11, 53.02], [-4.22, 3.59, 52.61], [-11.93, 0.75, 51.64], [-3.02, 1.93, 51.46], [-4.18, 5.57, 51.13], [-1.57, 4.38, 50.95], [-2.98, 7.23, 49.97], [-0.8, 6.75, 49.57], [-12.24, 2.74, 49.57], [-3.76, 2.26, 49.17], [-11.47, 5.11, 48.19], [-2.57, 3.92, 48.02], [-3.72, 0.28, 47.69], [-1.11, 1.47, 47.5], [-2.52, 5.9, 46.53], [-0.35, 6.38, 46.12], [-11.79, 3.11, 46.13], [-3.31, 3.59, 45.72], [-4.71, 0.75, 44.75], [-2.11, 1.93, 44.58], [-3.26, 5.57, 44.24], [-0.66, 4.38, 44.06], [-2.07, 7.23, 43.09], [-12.49, 6.75, 42.68], [-11.33, 2.74, 42.69], [-2.85, 2.26, 42.29], [-4.27, 5.07, 41.27], [-1.68, 3.9, 41.1], [-2.81, 0.25, 40.81], [-0.19, 1.48, 40.59], [-1.66, 5.91, 39.52], [-12.06, 6.37, 39.23], [-4.65, 3.05, 39.04], [-2.44, 3.56, 38.84], [-3.61, 0.64, 37.89], [-1.16, 2.0, 37.75], [-2.48, 5.39, 37.37], [-12.44, 4.57, 37.06], [-0.93, 0.91, 35.76], [-11.61, 7.02, 35.98], [-7.19, 3.22, 59.96], [-5.58, 3.63, 58.41], [-6.6, 0.88, 58.56], [-10.26, 1.87, 58.27], [-4.97, 5.76, 58.18], [-8.82, 4.29, 57.97], [-10.21, 7.22, 56.77], [-7.99, 6.71, 56.6], [-6.87, 2.76, 56.48], [-4.64, 2.31, 56.07], [-6.08, 5.14, 55.1], [-9.77, 3.93, 54.88], [-10.94, 0.28, 54.55], [-8.33, 1.45, 54.41], [-9.74, 5.9, 53.41], [-7.57, 6.38, 53.01], [-6.4, 3.11, 53.02], [-10.52, 3.59, 52.61], [-5.63, 0.75, 51.64], [-9.33, 1.93, 51.46], [-10.48, 5.57, 51.13], [-7.87, 4.38, 50.95], [-9.28, 7.23, 49.97], [-7.1, 6.75, 49.57], [-5.94, 2.74, 49.57], [-10.07, 2.26, 49.17], [-5.17, 5.11, 48.19], [-8.87, 3.92, 48.02], [-10.02, 0.28, 47.69], [-7.42, 1.47, 47.5], [-8.83, 5.9, 46.53], [-6.65, 6.38, 46.12], [-5.48, 3.11, 46.13], [-9.61, 3.59, 45.72], [-11.02, 0.75, 44.75], [-8.41, 1.93, 44.58], [-9.57, 5.57, 44.24], [-6.96, 4.38, 44.06], [-8.37, 7.23, 43.09], [-6.19, 6.75, 42.68], [-5.02, 2.74, 42.69], [-9.15, 2.26, 42.29], [-10.58, 5.08, 41.27], [-7.95, 3.92, 41.14], [-9.12, 0.3, 40.84], [-6.5, 1.5, 40.61], [-7.93, 5.95, 39.67], [-5.7, 6.39, 39.23], [-10.91, 3.17, 39.06], [-8.68, 3.64, 38.88], [-10.0, 0.71, 37.96], [-7.66, 2.2, 37.44], [-8.57, 5.57, 37.46], [-5.92, 4.53, 36.95], [-7.03, 0.06, 37.47], [-5.39, 7.08, 35.96]], "relaxed_positions_A": [[-6.3, 1.21, 7.24], [-8.41, 2.43, 7.59], [-8.4, 0.0, 9.7], [-6.3, 1.21, 11.67], [-8.4, 2.43, 12.39], [-6.3, 1.21, 14.26], [-8.4, 2.43, 14.98], [-8.4, 0.0, 16.94], [-6.3, 1.21, 18.91], [-8.4, 2.43, 19.63], [-6.3, 1.21, 21.5], [-8.4, 2.43, 22.22], [-8.4, 0.0, 24.19], [-6.3, 1.21, 26.16], [-8.4, 2.43, 26.88], [-6.3, 1.21, 28.75], [-8.41, 2.43, 29.44], [-8.4, 7.26, 31.39], [-6.35, 1.3, 33.18], [-8.38, 2.48, 33.88], [-8.41, 4.85, 7.24], [-10.51, 6.06, 7.59], [-10.51, 3.64, 9.7], [-8.4, 4.85, 11.67], [-10.51, 6.07, 12.39], [-8.4, 4.85, 14.26], [-10.51, 6.07, 14.98], [-10.51, 3.64, 16.94], [-8.4, 4.85, 18.91], [-10.51, 6.07, 19.63], [-8.4, 4.85, 21.5], [-10.51, 6.07, 22.22], [-10.51, 3.64, 24.19], [-8.4, 4.85, 26.16], [-10.51, 6.07, 26.88], [-8.4, 4.85, 28.75], [-10.51, 6.07, 29.45], [-10.48, 3.71, 31.43], [-8.39, 4.92, 33.65], [-10.49, 6.19, 34.12], [-2.1, 1.21, 7.24], [-4.21, 2.43, 7.59], [-4.2, 0.0, 9.7], [-2.1, 1.21, 11.67], [-4.2, 2.43, 12.39], [-2.1, 1.21, 14.26], [-4.2, 2.43, 14.98], [-4.2, 7.28, 16.94], [-2.1, 1.21, 18.91], [-4.2, 2.43, 19.63], [-2.1, 1.21, 21.5], [-4.2, 2.43, 22.22], [-4.2, 7.28, 24.19], [-2.1, 1.21, 26.16], [-4.2, 2.43, 26.88], [-2.1, 1.21, 28.75], [-4.2, 2.42, 29.48], [-4.21, 7.23, 31.44], [-2.12, 1.1, 33.7], [-4.27, 2.34, 33.85], [-4.2, 4.85, 7.24], [-6.31, 6.06, 7.59], [-6.3, 3.64, 9.7], [-4.2, 4.85, 11.67], [-6.3, 6.07, 12.39], [-4.2, 4.85, 14.26], [-6.3, 6.07, 14.98], [-6.3, 3.64, 16.94], [-4.2, 4.85, 18.91], [-6.3, 6.07, 19.63], [-4.2, 4.85, 21.5], [-6.3, 6.07, 22.22], [-6.3, 3.64, 24.19], [-4.2, 4.85, 26.16], [-6.3, 6.07, 26.88], [-4.2, 4.85, 28.75], [-6.29, 6.08, 29.44], [-6.33, 3.72, 31.39], [-4.24, 4.75, 33.59], [-6.3, 6.22, 33.98], [-10.51, 1.21, 7.24], [-0.0, 2.43, 7.59], [-12.61, 0.0, 9.7], [-10.51, 1.21, 11.67], [0.0, 2.43, 12.39], [-10.51, 1.21, 14.26], [0.0, 2.43, 14.98], [0.0, 0.0, 16.94], [-10.51, 1.21, 18.91], [0.0, 2.43, 19.63], [-10.51, 1.21, 21.5], [0.0, 2.43, 22.22], [0.0, 0.0, 24.19], [-10.51, 1.21, 26.16], [0.0, 2.43, 26.88], [-10.51, 1.21, 28.75], [0.0, 2.42, 29.49], [-12.58, 7.23, 31.46], [-10.42, 1.28, 33.23], [-12.52, 2.33, 33.86], [-0.0, 4.85, 7.24], [-2.1, 6.06, 7.59], [-2.1, 3.64, 9.7], [0.0, 4.85, 11.67], [-2.1, 6.07, 12.39], [0.0, 4.85, 14.26], [-2.1, 6.07, 14.98], [-2.1, 3.64, 16.94], [0.0, 4.85, 18.91], [-2.1, 6.07, 19.63], [0.0, 4.85, 21.5], [-2.1, 6.07, 22.22], [-2.1, 3.64, 24.19], [0.0, 4.85, 26.16], [-2.1, 6.07, 26.88], [0.0, 4.85, 28.75], [-2.1, 6.05, 29.49], [-2.1, 3.6, 31.45], [-0.01, 4.74, 33.65], [-2.14, 5.89, 34.1], [-0.9, 3.19, 59.92], [-11.89, 3.6, 58.37], [-0.3, 0.85, 58.52], [-3.97, 1.84, 58.23], [-11.28, 5.73, 58.13], [-2.53, 4.25, 57.93], [-3.92, 7.19, 56.73], [-1.7, 6.68, 56.56], [-0.58, 2.73, 56.44], [-10.95, 2.28, 56.03], [-12.39, 5.11, 55.05], [-3.47, 3.89, 54.84], [-4.64, 0.25, 54.51], [-2.04, 1.42, 54.37], [-3.45, 5.87, 53.37], [-1.27, 6.35, 52.97], [-0.1, 3.08, 52.97], [-4.23, 3.56, 52.57], [-11.94, 0.72, 51.59], [-3.03, 1.9, 51.42], [-4.18, 5.54, 51.09], [-1.58, 4.35, 50.9], [-2.99, 7.2, 49.93], [-0.81, 6.72, 49.52], [-12.25, 2.71, 49.53], [-3.77, 2.23, 49.13], [-11.48, 5.08, 48.15], [-2.58, 3.89, 47.97], [-3.73, 0.25, 47.65], [-1.12, 1.44, 47.46], [-2.53, 5.87, 46.49], [-0.35, 6.35, 46.08], [-11.8, 3.08, 46.09], [-3.31, 3.56, 45.68], [-4.72, 0.72, 44.71], [-2.12, 1.9, 44.53], [-3.27, 5.54, 44.2], [-0.66, 4.35, 44.02], [-2.07, 7.2, 43.04], [-12.5, 6.72, 42.64], [-11.33, 2.71, 42.65], [-2.85, 2.23, 42.24], [-4.26, 5.03, 41.26], [-1.68, 3.88, 41.11], [-2.82, 0.24, 40.78], [-0.22, 1.46, 40.55], [-1.67, 5.89, 39.54], [-12.07, 6.35, 39.24], [-4.67, 3.04, 39.04], [-2.45, 3.55, 38.82], [-3.61, 0.6, 37.94], [-1.18, 1.98, 37.74], [-2.47, 5.38, 37.37], [-12.44, 4.6, 37.06], [-0.93, 0.88, 35.76], [-11.6, 7.06, 36.0], [-7.2, 3.19, 59.92], [-5.58, 3.6, 58.37], [-6.6, 0.85, 58.52], [-10.27, 1.84, 58.23], [-4.98, 5.73, 58.13], [-8.83, 4.25, 57.93], [-10.22, 7.19, 56.73], [-8.0, 6.68, 56.56], [-6.88, 2.73, 56.44], [-4.64, 2.28, 56.03], [-6.09, 5.11, 55.05], [-9.78, 3.89, 54.84], [-10.94, 0.25, 54.51], [-8.34, 1.42, 54.37], [-9.75, 5.87, 53.37], [-7.57, 6.35, 52.97], [-6.41, 3.08, 52.97], [-10.53, 3.56, 52.57], [-5.64, 0.72, 51.59], [-9.33, 1.9, 51.42], [-10.49, 5.54, 51.09], [-7.88, 4.35, 50.9], [-9.29, 7.2, 49.93], [-7.11, 6.72, 49.52], [-5.95, 2.71, 49.53], [-10.07, 2.23, 49.13], [-5.18, 5.08, 48.15], [-8.88, 3.89, 47.97], [-10.03, 0.25, 47.65], [-7.42, 1.44, 47.46], [-8.83, 5.87, 46.49], [-6.66, 6.35, 46.08], [-5.49, 3.08, 46.09], [-9.62, 3.56, 45.68], [-11.02, 0.72, 44.71], [-8.42, 1.9, 44.53], [-9.57, 5.54, 44.2], [-6.97, 4.35, 44.02], [-8.38, 7.2, 43.04], [-6.2, 6.72, 42.64], [-5.03, 2.71, 42.65], [-9.16, 2.23, 42.24], [-10.58, 5.05, 41.26], [-7.96, 3.89, 41.14], [-9.14, 0.27, 40.83], [-6.52, 1.47, 40.56], [-7.95, 5.94, 39.65], [-5.7, 6.33, 39.24], [-10.94, 3.15, 39.07], [-8.71, 3.64, 38.88], [-9.97, 0.68, 38.03], [-7.68, 2.19, 37.45], [-8.58, 5.55, 37.45], [-5.96, 4.54, 36.98], [-7.07, 0.07, 37.42], [-5.37, 7.08, 35.97]], "largest_force_eV_per_A": 0.019}, "notes_on_the_results": {"warnings": ["PrCuS₂'s bare levels, and so the dipole, are those of its partly filled plane, and may be far from a real surface's. So may the line-up, where the crystals hardly bond.", "The joined cell has rearranged, moving an atom of Cu in PrCuS₂ by 1.3 Å, and another search could end elsewhere."]}, "run_times": ["structure search with the learned potential PET-MAD and D3 (232 atoms): 375 s on 16 vCPUs (AMD EPYC).", "r²SCAN+rVV10 potentials and edges of a bulk crystal in our DFT code, 2 runs (5 to 16 atoms): 5 to 13 s each on 16 vCPUs (AMD EPYC).", "HSE06 band edges of a bulk crystal in our DFT code (5 atoms): 7 s on 16 vCPUs (AMD EPYC).", "HSE06 band edges of a bulk crystal in our DFT code (16 atoms): 38 s on 16 vCPUs (Intel Xeon).", "r²SCAN+rVV10 relaxation of a slab in our DFT code, 3 runs (112 to 232 atoms): 41 to 1,178 s each on 16 vCPUs (AMD EPYC, Intel Xeon).", "r²SCAN+rVV10 single point of a slab in our DFT code (232 atoms): 352 s on 60 vCPUs (Intel Xeon).", "r²SCAN+rVV10 single point of a slab in our DFT code, 2 runs (112 to 120 atoms): 64 to 145 s each on 16 vCPUs (AMD EPYC, Intel Xeon)."]}